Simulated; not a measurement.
{"property": "energy of a planar fault", "host": "Cd", "host_structure": "hcp", "fault": "coherent twin boundary on (1 0 -1 2)", "series": ["The coherent twin boundary on (1 0 -1 2) in hcp crystals", "Planar faults in hcp Cd"], "definition": "The energy is the excess over the perfect crystal, for each unit of the fault's area. The crystal is mirrored across the boundary. As it relaxed, its two sides moved 3.1 Å sideways from the ideal structure's.", "method": "r²SCAN, with plane waves and PAW, in a periodic cell of 36 atoms with no vacuum, and two boundaries in its 35 Å. The learned potential PET-MAD relaxed 40 shaken starts, of which 36 covered the two sides' translations, and 4 in cells doubled in the plane. r²SCAN relaxed the ideal structure, the potential's lowest and a shake of the best, with the atoms and the cell's third vector free. No atom was added or removed. The plane waves faded out smoothly about a cutoff of 390 eV, with Gaussian smearing of 0.2 eV, and energies are taken to zero width. It was relaxed on 14×6×1 (generalised) k-points, and its energy is on 27×11×3 (generalised). The DFT code's search for lower electronic states ran on each final structure, on the coarser mesh, and included magnetic ones. PBEsol, RPBE and LDA repeated it as single points on r²SCAN's structures, at 300, 300 and 300 eV. The structures were scaled by 0.988 for PBEsol, 1.035 for RPBE and 0.973 for LDA, which brings the pure host to that functional's own volume. There is no spin–orbit coupling, and no vibration or temperature. Neighbours are listed out to 3.61 Å, or to 1.22 times the nearest one's distance if that is more.", "known_errors": "Boundaries of this sort haven't been checked against measurements. Cells half as long again moved 14 faults' energies by 1.2 mJ/m² (0.5%) on average, and at most by 9 (2.5%). A search with about three times the starts changed none of 19 boundaries drawn at random. A metal's expansion is an estimate, corrected by the finer mesh's stress and a guessed stiffness, and can differ by 0.05 Å from its relaxed structure's.", "fault_energy_mJ_per_m2": {"r2SCAN": 83.2, "PBEsol": 52.2, "RPBE": 15.9, "LDA": 63.5}, "agreement": "The methods agree on the sign. They span 67.3, or 125% of their mean size.", "at_the_fault_r2SCAN": {"energy_for_each_cell_of_the_plane_meV": 119.3, "area_of_that_cell_ang2": 22.97, "on_the_coarser_mesh_mJ_per_m2": 67.1, "expansion_along_the_normal_ang": 0.12, "nearest_inequivalent_atoms": [{"element": "Cd", "height_ang": -2.38, "neighbours_ang": "2 Cd at 2.962, 2 Cd at 2.974, 2 Cd at 2.990, 2 Cd at 3.301, 2 Cd at 3.338, 2 Cd at 3.433", "bader_charge_e": 0.01}, {"element": "Cd", "height_ang": -1.09, "neighbours_ang": "2 Cd at 2.962, 4 Cd at 3.096, 2 Cd at 3.391, 2 Cd at 3.404", "bader_charge_e": 0.02}, {"element": "Cd", "height_ang": -1.07, "neighbours_ang": "2 Cd at 2.962, 4 Cd at 3.045, 2 Cd at 3.103, 2 Cd at 3.110", "bader_charge_e": -0.01}, {"element": "Cd", "height_ang": -0.98, "neighbours_ang": "2 Cd at 2.962, 2 Cd at 3.037, 2 Cd at 3.090, 2 Cd at 3.260, 2 Cd at 3.301, 2 Cd at 3.436", "bader_charge_e": -0.01}, {"element": "Cd", "height_ang": -0.48, "neighbours_ang": "2 Cd at 2.962, 2 Cd at 2.990, 2 Cd at 3.013, 2 Cd at 3.226, 2 Cd at 3.305, 1 Cd at 3.437, 1 Cd at 3.518", "bader_charge_e": 0.0}, {"element": "Cd", "height_ang": 0.79, "neighbours_ang": "2 Cd at 2.962, 2 Cd at 3.030, 2 Cd at 3.046, 2 Cd at 3.095, 2 Cd at 3.173", "bader_charge_e": 0.0}, {"element": "Cd", "height_ang": 0.98, "neighbours_ang": "2 Cd at 2.962, 2 Cd at 3.090, 2 Cd at 3.173, 2 Cd at 3.202, 2 Cd at 3.226, 1 Cd at 3.433, 1 Cd at 3.524", "bader_charge_e": -0.01}, {"element": "Cd", "height_ang": 1.07, "neighbours_ang": "2 Cd at 2.962, 2 Cd at 3.103, 2 Cd at 3.131, 2 Cd at 3.211, 2 Cd at 3.404, 1 Cd at 3.514", "bader_charge_e": 0.01}, {"element": "Cd", "height_ang": 1.44, "neighbours_ang": "2 Cd at 2.962, 2 Cd at 3.013, 2 Cd at 3.029, 2 Cd at 3.137, 2 Cd at 3.260, 1 Cd at 3.524", "bader_charge_e": 0.0}, {"element": "Cd", "height_ang": 2.64, "neighbours_ang": "2 Cd at 2.962, 2 Cd at 3.016, 2 Cd at 3.030, 2 Cd at 3.131, 2 Cd at 3.250, 1 Cd at 3.515", "bader_charge_e": 0.0}]}, "starts_on_the_coarser_mesh_r2SCAN": [{"start": "the ideal structure", "atoms": 36, "energy_mJ_per_m2": 116, "sideways_move_from_the_ideal_ang": 0.18}, {"start": "the potential's lowest", "atoms": 36, "energy_mJ_per_m2": 81.9, "sideways_move_from_the_ideal_ang": 3.14, "ended": "as the one given"}, {"start": "the potential's lowest", "atoms": 36, "energy_mJ_per_m2": 107, "sideways_move_from_the_ideal_ang": 3.1}, {"start": "a shake of the best", "atoms": 36, "energy_mJ_per_m2": 81.9, "sideways_move_from_the_ideal_ang": 3.15}], "perfect_crystal_r2SCAN": {"space_group": "P6_3/mmc (194)", "unstrained_cell_to_which_the_indices_refer": {"a_ang": 2.962, "b_ang": 2.962, "c_ang": 5.816, "alpha": 90.0, "beta": 90.0, "gamma": 120.0}, "bulk_modulus_at_fixed_shape_and_sites_GPa": 57, "atoms": [{"element": "Cd", "neighbours_ang": "6 Cd at 2.962, 6 Cd at 3.373", "bader_charge_e": 0.0}]}, "structure_r2SCAN": {"space_group": "Pm (6)", "cell_ang": [[2.962, 0.0, 0.0], [0.0, 7.755, 0.0], [2.962, -2.526, 34.923]], "atoms_ang": ["Cd -1.493 7.331 0.899", "Cd -1.493 3.156 0.624", "Cd -0.012 5.340 2.753", "Cd -0.012 1.465 2.774", "Cd -1.493 3.374 4.629", "Cd -1.493 7.521 4.907", "Cd -0.012 1.771 6.931", "Cd -0.012 5.257 6.484", "Cd 1.469 7.064 8.392", "Cd 1.469 3.656 8.893", "Cd -0.012 1.075 10.299", "Cd -0.012 5.441 10.857", "Cd 1.469 2.801 12.218", "Cd 1.469 7.193 12.802", "Cd -0.012 4.512 14.143", "Cd -0.012 1.169 14.739", "Cd 1.469 6.220 16.066", "Cd 1.469 2.884 16.677", "Cd -0.012 0.172 17.990", "Cd -0.012 4.597 18.609", "Cd 1.469 1.880 19.916", "Cd 1.469 6.305 20.538", "Cd -0.012 3.586 21.848", "Cd -0.012 0.260 22.464", "Cd 1.469 5.302 23.776", "Cd 1.469 1.964 24.391", "Cd -0.012 7.016 25.715", "Cd -0.012 3.677 26.310", "Cd 1.469 5.383 28.238", "Cd 1.469 0.992 27.650", "Cd 2.950 2.741 29.595", "Cd 2.950 7.110 30.154", "Cd 1.469 1.118 32.063", "Cd 1.469 4.518 31.563", "Cd 2.950 -1.353 33.514", "Cd 2.950 2.909 33.981"]}, "run_times": ["r²SCAN relaxation of the perfect crystal, in the DFT code (2 atoms): 18 s on 8 vCPUs (AMD EPYC).", "a search of a boundary's structures on the learned potential PET-MAD (36 atoms): 87 s on 16 vCPUs (AMD EPYC).", "r²SCAN relaxation of a fault, with single points of it and of the perfect crystal, in the DFT code (36 atoms): 2,157 s on 16 vCPUs (Intel Xeon).", "PBEsol search for the perfect crystal's volume, in the DFT code (2 atoms): 16 s on 8 vCPUs (Intel Xeon).", "PBEsol single points on r²SCAN's structures, in the DFT code (36 atoms): 651 s on 16 vCPUs (AMD EPYC 9755).", "RPBE search for the perfect crystal's volume, in the DFT code (2 atoms): 25 s on 8 vCPUs (Intel Xeon).", "RPBE single points on r²SCAN's structures, in the DFT code (36 atoms): 616 s on 16 vCPUs (AMD EPYC).", "LDA search for the perfect crystal's volume, in the DFT code (2 atoms): 17 s on 8 vCPUs (Intel Xeon).", "LDA single points on r²SCAN's structures, in the DFT code (36 atoms): 702 s on 16 vCPUs (Intel Xeon)."]}